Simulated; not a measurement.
{"material": "P4/nmm ThOS(001) on P6₃mc CdS(10-10)", "family": "junctions of semiconductors and insulators", "design": {"substrate": "CdS", "film": "ThOS", "fit": 1}, "method": "One abrupt interface between two stoichiometric slabs in vacuum, at 0 K, with the film strained to the substrate. Indices are on the axes of each space group's standard setting. Each crystal was relaxed beforehand in r²SCAN+rVV10 in VASP. The learned potential PET-MAD ranked its faces and endings, and with D3 chose the arrangement, and but for magnetic metals and some other magnets set the film's thinning and inner displacements and each slab's far face, which DFT holds as they are. r²SCAN+rVV10 in our DFT code (PAW, 480 eV, dipole correction) relaxed up to 6 Å on each side of the interface, and the same atoms of each slab alone, for up to three pairs of endings. The values are those of the pair with the highest work of separation less the cost of its two cuts, which is the potential's less what the bare slabs gain in DFT. Band edges are those of the unstrained bulk crystals in HSE06, plus any spin–orbit shift from r²SCAN in VASP, lined up by the atoms' potentials in each slab's middle, and followed to the interface along any field there.", "check_against_measurements": {"summary": "The valence offsets were compared with published measurements on 103 pairs, whatever face was measured, and the conduction offsets on 40, many of them derived from measured gaps. They were 0.91 and 0.93 eV off (root mean square). Half of the valence offsets were within 0.38 eV, but 19 missed by over 1 eV, and the worst by 3.9 eV. Sorted afterwards, those with a face that is said to be made neutral by a partly filled plane, or with a warning of a field, did no better than predicting no change, and those with a gap of over 6 eV were about 1.2 eV off. The work and the dipole are unchecked. About a fifth of the library was added after this comparison: most of its magnets, ordered alloys and semimetals, every crystal of over 24 atoms, and those with Pr, Nd or a noble gas.", "properties": {"valence offset": {"bar": "missed, with a mean error in a change of 0.92 eV, against a bar of 0.35 and 1.76 for predicting no change", "least_change_taken_as_resolved": "0.95 eV"}, "conduction offset": {"bar": "missed, with a mean error in a change of 0.70 eV, against a bar of 0.35 and 1.42 for predicting no change", "least_change_taken_as_resolved": "0.95 eV"}}}, "warnings": ["Nothing tests how far the two crystals would react in time, or whether this interface could be grown. Other faces, endings or oxygen contents can give very different values."], "substrate": {"formula": "CdS", "space_group": "P6_3mc", "lattice_lengths_A": [4.149, 4.149, 6.761], "face": "(10-10)", "cells_in_the_ending": 1, "outer_planes_before_relaxing": "CdS, CdS at 1.2 Å", "on_the_relaxed_bare_face": "each element's outermost atom lies at a depth of 0.0 Å for S and 0.8 Å for Cd", "hse06_gap_eV": 2.19, "r2scan_rvv10_gap_without_spin_orbit_coupling_eV": 1.59, "spin_orbit_coupling_included": true, "bare_ionisation_energy_eV": 6.74, "bare_electron_affinity_eV": 4.55}, "film": {"formula": "ThOS", "space_group": "P4/nmm", "lattice_lengths_A": [3.967, 3.967, 6.753], "face": "(001)", "cells_in_the_ending": 1, "outer_planes_before_relaxing": "S, Th at 1.1 Å, O₂ at 2.4 Å", "on_the_relaxed_bare_face": "each element's outermost atom lies at a depth of 0.0 Å for S, 1.1 Å for Th and 2.4 Å for O", "note": "The lattice lengths are the unstrained crystal's, and the bare levels the strained film's.", "hse06_gap_eV": 1.85, "r2scan_rvv10_gap_without_spin_orbit_coupling_eV": 1.46, "spin_orbit_coupling_included": true, "bare_ionisation_energy_eV": 6.81, "bare_electron_affinity_eV": 4.96}, "fit": "5 cells of ThOS(001) on 3 of CdS(10-10), with [100] along [1-210], in 84.2 Å² and 192 atoms; the film is strained by +4.6% and +2.3% in the plane and −3.4% along its normal", "values": {"valence_offset_eV": -0.17, "conduction_offset_eV": -0.51, "work_of_separation_J_per_m2": 0.6, "shortest_distance_across_A": 2.67, "interface_dipole_eV": -0.09, "alignment": "staggered (type II), with the lower conduction edge in ThOS and the higher valence edge in CdS"}, "standard_errors": {}, "definitions": {"valence_offset_eV": "The film's valence edge less the substrate's.", "conduction_offset_eV": "The film's conduction edge less the substrate's.", "work_of_separation_J_per_m2": "The energy to part the interface into two relaxed slabs, with the film still strained.", "shortest_distance_across_A": "The shortest distance between an atom of the substrate and one of the film.", "interface_dipole_eV": "How far joining raises the film's levels against the substrate's, from where a common vacuum level puts them."}, "search": ["the learned potential PET-MAD, with D3's dispersion, relaxed 32 placings, and has a work of separation of 0.57 J/m² for this one", "CdS ends, before relaxing and in one cell of its face, in CdS, CdS at 1.2 Å", "ThOS ends, before relaxing and in one cell of its face, in S, Th at 1.1 Å, O₂ at 2.4 Å"], "other_endings": [], "bonding": "shortest distance across 2.67 Å (S–Cd, the film's atom first); contacts within 1.17 times their covalent radii and 0.7 Å of both atoms' shortest: S–Cd 3.6 per nm² at 2.67–2.79 Å, Th–S 3.6 per nm² at 3.03–3.11 Å", "structure": {"cell_A": [[4.149, 0.0, 0.0], [0.0, 20.282, 0.0], [0.0, 0.0, 60.48]], "symbols": "Cd S Cd S Cd S Cd S Cd S Cd S Cd S Cd S Cd S Cd S Cd S Cd S Cd S Cd S Cd S Cd S Cd S Cd S Cd S Cd S Cd S Cd S Cd S Cd S Cd S Cd S Cd S Cd S Cd S Cd S Cd S Cd S Cd S Cd S Cd S Cd S S Th O O Th S S Th O O Th S S Th O O Th S S Th O O Th S S Th O O Th S S Th O O Th S S Th O O Th S S Th O O Th S S Th O O Th S S Th O O Th S S Th O O Th S S Th O O Th S S Th O O Th S S Th O O Th S S Th O O Th S S Th O O Th S S Th O O Th S S Th O O Th S S Th O O Th S S Th O O Th S", "substrate_atoms": 72, "positions_from_the_learned_potential_A": [[2.08, 19.83, 8.2], [2.07, 4.02, 7.45], [0.0, 3.36, 8.69], [0.0, 0.77, 8.83], [0.0, 20.23, 11.25], [0.0, 4.18, 11.15], [2.07, 3.38, 12.38], [2.07, 0.84, 12.38], [2.07, 0.0, 14.77], [2.07, 4.22, 14.77], [0.0, 3.38, 15.97], [0.0, 0.84, 15.97], [4.15, 0.0, 18.37], [4.15, 4.22, 18.37], [2.07, 3.38, 19.57], [2.07, 0.84, 19.57], [2.07, 0.0, 21.96], [2.07, 4.22, 21.96], [0.01, 3.38, 23.18], [4.12, 0.79, 23.28], [3.98, 20.14, 25.74], [0.23, 4.47, 25.51], [2.34, 3.3, 26.4], [1.9, 0.86, 26.8], [2.08, 6.3, 8.2], [2.07, 10.78, 7.45], [0.0, 10.13, 8.69], [0.0, 7.54, 8.83], [0.0, 6.71, 11.25], [0.0, 10.94, 11.15], [2.07, 10.14, 12.38], [2.07, 7.6, 12.38], [2.07, 6.76, 14.77], [2.07, 10.98, 14.77], [0.0, 10.14, 15.97], [0.0, 7.6, 15.97], [4.15, 6.76, 18.37], [4.15, 10.98, 18.37], [2.07, 10.14, 19.57], [2.07, 7.6, 19.57], [2.07, 6.76, 21.96], [2.07, 10.98, 21.96], [4.14, 9.94, 22.91], [4.13, 7.48, 23.23], [3.97, 7.07, 25.82], [0.24, 11.02, 25.14], [2.34, 10.53, 26.4], [1.88, 8.12, 26.86], [2.08, 13.07, 8.2], [2.07, 17.54, 7.45], [0.0, 16.89, 8.69], [0.0, 14.3, 8.83], [0.0, 13.47, 11.25], [0.0, 17.7, 11.15], [2.07, 16.9, 12.38], [2.07, 14.36, 12.38], [2.07, 13.52, 14.77], [2.07, 17.74, 14.77], [0.0, 16.9, 15.97], [0.0, 14.36, 15.97], [4.15, 13.52, 18.37], [4.15, 17.74, 18.37], [2.07, 16.9, 19.57], [2.07, 14.36, 19.57], [2.07, 13.52, 21.96], [2.07, 17.74, 21.96], [0.0, 16.98, 23.16], [4.13, 14.44, 23.08], [3.96, 13.46, 25.37], [0.28, 17.55, 25.62], [2.42, 16.28, 26.46], [1.87, 13.84, 26.77], [1.69, 9.06, 53.03], [3.78, 7.02, 51.94], [3.78, 9.05, 50.7], [1.71, 7.02, 50.69], [1.7, 9.05, 49.42], [3.78, 7.02, 48.37], [1.7, 9.05, 46.53], [3.78, 7.02, 45.48], [3.78, 9.05, 44.2], [1.7, 7.02, 44.18], [1.7, 9.05, 42.9], [3.78, 7.02, 41.85], [1.7, 9.05, 40.0], [3.78, 7.02, 38.95], [3.78, 9.05, 37.67], [1.7, 7.02, 37.66], [1.7, 9.05, 36.38], [3.78, 7.02, 35.33], [1.7, 9.05, 33.48], [3.8, 7.04, 32.45], [3.79, 9.06, 31.1], [1.74, 7.04, 31.22], [1.73, 8.93, 29.79], [3.85, 6.82, 29.03], [1.69, 5.0, 53.03], [3.78, 2.97, 51.94], [3.78, 5.0, 50.7], [1.71, 2.97, 50.69], [1.7, 5.0, 49.42], [3.78, 2.97, 48.37], [1.7, 5.0, 46.53], [3.78, 2.97, 45.48], [3.78, 4.99, 44.2], [1.7, 2.97, 44.18], [1.7, 4.99, 42.9], [3.78, 2.97, 41.85], [1.7, 5.0, 40.0], [3.78, 2.97, 38.95], [3.78, 4.99, 37.67], [1.7, 2.97, 37.66], [1.7, 4.99, 36.38], [3.78, 2.97, 35.33], [1.7, 5.0, 33.48], [3.77, 2.92, 32.45], [3.78, 4.94, 31.29], [1.68, 2.92, 31.15], [1.71, 4.97, 30.05], [3.71, 3.09, 28.82], [1.69, 0.95, 53.03], [3.78, 19.19, 51.94], [3.78, 0.94, 50.7], [1.71, 19.19, 50.69], [1.7, 0.94, 49.42], [3.78, 19.19, 48.37], [1.7, 0.94, 46.53], [3.78, 19.19, 45.48], [3.78, 0.94, 44.2], [1.7, 19.19, 44.18], [1.7, 0.94, 42.9], [3.78, 19.19, 41.85], [1.7, 0.94, 40.0], [3.78, 19.19, 38.95], [3.78, 0.94, 37.67], [1.7, 19.19, 37.66], [1.7, 0.94, 36.38], [3.78, 19.19, 35.33], [1.7, 0.94, 33.48], [3.78, 19.24, 32.46], [3.78, 0.95, 31.12], [1.71, 19.24, 31.2], [1.74, 0.9, 29.81], [3.79, 19.1, 28.89], [1.69, 17.17, 53.03], [3.78, 15.13, 51.94], [3.78, 17.16, 50.7], [1.71, 15.14, 50.69], [1.7, 17.17, 49.42], [3.78, 15.14, 48.37], [1.7, 17.17, 46.53], [3.78, 15.14, 45.48], [3.78, 17.16, 44.2], [1.7, 15.14, 44.18], [1.7, 17.16, 42.9], [3.78, 15.14, 41.85], [1.7, 17.17, 40.0], [3.78, 15.14, 38.95], [3.78, 17.16, 37.67], [1.7, 15.14, 37.66], [1.7, 17.16, 36.38], [3.78, 15.14, 35.33], [1.7, 17.17, 33.48], [3.78, 15.11, 32.45], [3.78, 17.19, 31.3], [1.69, 15.1, 31.15], [1.69, 17.22, 30.06], [3.77, 15.44, 28.87], [1.69, 13.12, 53.03], [3.78, 11.08, 51.94], [3.78, 13.11, 50.7], [1.71, 11.08, 50.69], [1.7, 13.11, 49.42], [3.78, 11.08, 48.37], [1.7, 13.11, 46.53], [3.78, 11.08, 45.48], [3.78, 13.11, 44.2], [1.7, 11.08, 44.18], [1.7, 13.11, 42.9], [3.78, 11.08, 41.85], [1.7, 13.11, 40.0], [3.78, 11.08, 38.95], [3.78, 13.11, 37.67], [1.7, 11.08, 37.66], [1.7, 13.11, 36.38], [3.78, 11.08, 35.33], [1.7, 13.11, 33.48], [3.77, 11.07, 32.34], [3.78, 13.12, 31.05], [1.67, 11.09, 31.05], [1.72, 13.16, 29.79], [3.66, 11.06, 28.69]], "relaxed_positions_A": [[2.08, 19.83, 8.2], [2.07, 4.02, 7.45], [0.0, 3.36, 8.69], [0.0, 0.77, 8.83], [0.0, 20.23, 11.25], [0.0, 4.18, 11.15], [2.07, 3.38, 12.38], [2.07, 0.84, 12.38], [2.07, 0.0, 14.77], [2.07, 4.22, 14.77], [0.0, 3.38, 15.97], [0.0, 0.84, 15.97], [4.15, 0.0, 18.37], [4.15, 4.22, 18.37], [2.07, 3.38, 19.57], [2.07, 0.84, 19.57], [2.07, 0.0, 21.96], [2.07, 4.22, 21.96], [0.01, 3.38, 23.18], [4.13, 0.79, 23.28], [3.99, 20.12, 25.75], [0.26, 4.48, 25.51], [2.37, 3.29, 26.42], [1.89, 0.85, 26.81], [2.08, 6.3, 8.2], [2.07, 10.78, 7.45], [0.0, 10.13, 8.69], [0.0, 7.54, 8.83], [0.0, 6.71, 11.25], [0.0, 10.94, 11.15], [2.07, 10.14, 12.38], [2.07, 7.6, 12.38], [2.07, 6.76, 14.77], [2.07, 10.98, 14.77], [0.0, 10.14, 15.97], [0.0, 7.6, 15.97], [4.15, 6.76, 18.37], [4.15, 10.98, 18.37], [2.07, 10.14, 19.57], [2.07, 7.6, 19.57], [2.07, 6.76, 21.96], [2.07, 10.98, 21.96], [4.14, 9.94, 22.9], [4.13, 7.48, 23.23], [3.96, 7.08, 25.82], [0.26, 11.01, 25.13], [2.35, 10.55, 26.42], [1.87, 8.13, 26.86], [2.08, 13.07, 8.2], [2.07, 17.54, 7.45], [0.0, 16.89, 8.69], [0.0, 14.3, 8.83], [0.0, 13.47, 11.25], [0.0, 17.7, 11.15], [2.07, 16.9, 12.38], [2.07, 14.36, 12.38], [2.07, 13.52, 14.77], [2.07, 17.74, 14.77], [0.0, 16.9, 15.97], [0.0, 14.36, 15.97], [4.15, 13.52, 18.37], [4.15, 17.74, 18.37], [2.07, 16.9, 19.57], [2.07, 14.36, 19.57], [2.07, 13.52, 21.96], [2.07, 17.74, 21.96], [0.01, 16.98, 23.16], [4.13, 14.44, 23.09], [3.95, 13.44, 25.37], [0.32, 17.53, 25.63], [2.47, 16.25, 26.49], [1.86, 13.81, 26.77], [1.68, 9.06, 53.07], [3.76, 7.02, 51.98], [3.76, 9.05, 50.74], [1.69, 7.03, 50.72], [1.69, 9.05, 49.46], [3.76, 7.03, 48.41], [1.69, 9.06, 46.56], [3.76, 7.03, 45.51], [3.76, 9.05, 44.23], [1.69, 7.03, 44.22], [1.69, 9.05, 42.93], [3.76, 7.03, 41.88], [1.69, 9.06, 40.04], [3.76, 7.03, 38.99], [3.76, 9.05, 37.71], [1.69, 7.03, 37.69], [1.69, 9.05, 36.41], [3.76, 7.03, 35.36], [1.69, 9.06, 33.52], [3.78, 7.03, 32.49], [3.77, 9.06, 31.13], [1.72, 7.04, 31.24], [1.72, 8.93, 29.82], [3.83, 6.82, 29.01], [1.68, 5.01, 53.07], [3.76, 2.97, 51.98], [3.76, 5.0, 50.74], [1.69, 2.97, 50.72], [1.69, 5.0, 49.46], [3.76, 2.97, 48.41], [1.69, 5.0, 46.56], [3.76, 2.97, 45.51], [3.76, 5.0, 44.23], [1.69, 2.97, 44.22], [1.69, 5.0, 42.93], [3.76, 2.97, 41.88], [1.69, 5.0, 40.04], [3.76, 2.97, 38.99], [3.76, 5.0, 37.71], [1.69, 2.97, 37.69], [1.69, 5.0, 36.41], [3.76, 2.97, 35.36], [1.69, 5.0, 33.52], [3.76, 2.93, 32.49], [3.76, 4.94, 31.32], [1.66, 2.93, 31.17], [1.7, 4.98, 30.04], [3.67, 3.09, 28.81], [1.68, 0.95, 53.07], [3.76, 19.19, 51.98], [3.76, 0.94, 50.74], [1.69, 19.2, 50.72], [1.69, 0.94, 49.46], [3.76, 19.2, 48.41], [1.69, 0.94, 46.56], [3.76, 19.19, 45.51], [3.76, 0.94, 44.23], [1.69, 19.19, 44.22], [1.69, 0.94, 42.93], [3.76, 19.2, 41.88], [1.69, 0.94, 40.04], [3.76, 19.19, 38.99], [3.76, 0.94, 37.71], [1.69, 19.19, 37.69], [1.69, 0.94, 36.41], [3.76, 19.2, 35.36], [1.69, 0.94, 33.52], [3.77, 19.24, 32.49], [3.76, 0.96, 31.16], [1.7, 19.25, 31.22], [1.72, 0.91, 29.83], [3.78, 19.11, 28.9], [1.68, 17.17, 53.07], [3.76, 15.14, 51.98], [3.76, 17.17, 50.74], [1.69, 15.14, 50.72], [1.69, 17.17, 49.46], [3.76, 15.14, 48.41], [1.69, 17.17, 46.56], [3.76, 15.14, 45.51], [3.76, 17.17, 44.23], [1.69, 15.14, 44.22], [1.69, 17.17, 42.93], [3.76, 15.14, 41.88], [1.69, 17.17, 40.04], [3.76, 15.14, 38.99], [3.76, 17.17, 37.71], [1.69, 15.14, 37.69], [1.69, 17.17, 36.41], [3.76, 15.14, 35.36], [1.69, 17.17, 33.52], [3.76, 15.13, 32.49], [3.76, 17.19, 31.34], [1.67, 15.11, 31.17], [1.68, 17.23, 30.05], [3.73, 15.47, 28.85], [1.68, 13.12, 53.07], [3.76, 11.08, 51.98], [3.76, 13.11, 50.74], [1.69, 11.08, 50.72], [1.69, 13.11, 49.46], [3.76, 11.08, 48.41], [1.69, 13.11, 46.56], [3.76, 11.08, 45.51], [3.76, 13.11, 44.23], [1.69, 11.08, 44.22], [1.69, 13.11, 42.93], [3.76, 11.08, 41.88], [1.69, 13.11, 40.04], [3.76, 11.08, 38.99], [3.76, 13.11, 37.71], [1.69, 11.08, 37.69], [1.69, 13.11, 36.41], [3.76, 11.08, 35.36], [1.69, 13.11, 33.52], [3.77, 11.07, 32.38], [3.75, 13.13, 31.07], [1.66, 11.1, 31.08], [1.72, 13.15, 29.82], [3.64, 11.06, 28.7]], "largest_force_eV_per_A": 0.079}, "notes_on_the_results": {"warnings": ["In the slab of ThOS, the elements' potentials have shifted from the bulk's by amounts that differ by 0.29 eV, and their mean places its edges."]}, "run_times": ["structure search with the learned potential PET-MAD and D3 (192 atoms): 250 s on 16 vCPUs (AMD EPYC).", "r²SCAN+rVV10 potentials and edges of a bulk crystal in our DFT code, 2 runs (4 to 6 atoms): 5 to 9 s each on 16 vCPUs (Intel Xeon).", "HSE06 band edges of a bulk crystal in our DFT code, 2 runs (4 to 6 atoms): 6 to 23 s each on 16 vCPUs (AMD EPYC, Intel Xeon).", "r²SCAN+rVV10 relaxation of a slab in our DFT code, 3 runs (72 to 192 atoms): 55 to 1,259 s each on 16 vCPUs (AMD EPYC, Intel Xeon).", "r²SCAN+rVV10 single point of a slab in our DFT code (192 atoms): 253 s on 60 vCPUs (Intel Xeon).", "r²SCAN+rVV10 single point of a slab in our DFT code, 2 runs (72 to 120 atoms): 91 to 110 s each on 16 vCPUs (Intel Xeon)."]}